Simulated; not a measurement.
{"material": "Pm-3m NiAl(110) on P6₃mc BeO(10-10)", "family": "metals on semiconductors and insulators", "design": {"substrate": "BeO", "film": "NiAl", "fit": 1}, "method": "One abrupt interface between two stoichiometric slabs in vacuum, at 0 K, with the film strained to the substrate. Indices are on the axes of each space group's standard setting. Each crystal was relaxed beforehand in r²SCAN+rVV10 in VASP. The learned potential PET-MAD ranked its faces and endings, and with D3 chose the arrangement, and but for magnetic metals and some other magnets set the film's thinning and inner displacements and each slab's far face, which DFT holds as they are. r²SCAN+rVV10 in our DFT code (PAW, 480 eV, dipole correction) relaxed up to 6 Å on each side of the interface, and the same atoms of each slab alone, for up to three pairs of endings. The values are those of the pair with the highest work of separation less the cost of its two cuts, which is the potential's less what the bare slabs gain in DFT. Band edges are those of the unstrained bulk crystals in HSE06, plus any spin–orbit shift from r²SCAN in VASP, lined up by the atoms' potentials in each slab's middle, and followed to the interface along any field there.", "check_against_measurements": {"summary": "The barriers were compared with published measurements on 249 pairs, whatever face was measured and with a pair's two barriers related by its measured gap, and were 0.45 eV off for electrons and 0.53 for holes (root mean square), with the largest misses on wide gaps. Their differences between two substrates under one metal beat predicting none, though for electrons only narrowly without the gaps of over 5 eV, but those between two metals on one substrate didn't: they were 0.44 eV off against 0.38, though 70% of those measured at 0.2 eV or more had the right sign. The works were compared with those of 62 pairs, mostly from liquid drops on ceramics or glass and then raised by 28% (the median by which the solid metals' calculated surface energies exceed their liquids' measured surface tensions), and were 0.76 J/m² too high on average, most of all on nitrides, SiC and diamond, and their differences were worse than predicting none (1.04 against 0.54 J/m²). The dipole is unchecked. Where two metals' barriers were calculated to differ by 0.65 eV or more, the measured difference was typically a third of that, so a ranking of metals is the calculation's, and may not hold in real contacts. The 25 electron barriers that were calculated at 0.6 eV or less, with 1.5 eV or more for holes, were 0.5 eV too low on average. About a fifth of the library was added after this comparison: most of its magnets, ordered alloys and semimetals, every crystal of over 24 atoms, and those with Pr, Nd or a noble gas. Eleven electron barriers with those metals, seven of them Cr's, were then 0.77 eV off, or 0.43 without Cr on BN, which was 2.2 eV too low. Three more were stopped unfinished.", "properties": {"electron barrier": {"bar": "missed, with an error in a change of substrate of 0.63 eV, against a bar of 0.40 and 1.31 for predicting no change", "least_change_taken_as_resolved": "0.65 eV"}, "hole barrier": {"bar": "missed, with an error in a change of substrate of 0.80 eV, against a bar of 0.40 and 1.71 for predicting no change", "least_change_taken_as_resolved": "0.8 eV"}}, "failed": {"a barrier's change between two metals on one substrate": "an error of 0.44 eV, against a bar of 0.40 and 0.38 for predicting no change", "work of separation": "an error in a change of 1.04 J/m², against a bar of 0.45 and 0.54 for predicting no change"}}, "known_limit": "Against measurements of liquid metals on crystals with a gap, this method's works of separation did worse than predicting no change. They are those of ideal, clean faces, and can be many times the measured ones, above all on diamond, SiC and nitrides.", "warnings": ["Nothing tests how far the two crystals would react in time, or whether this interface could be grown. Other faces, endings or oxygen contents can give very different values."], "substrate": {"formula": "BeO", "space_group": "P6_3mc", "lattice_lengths_A": [2.689, 2.689, 4.366], "face": "(10-10)", "cells_in_the_ending": 1, "outer_planes_before_relaxing": "BeO, BeO at 0.8 Å, BeO at 2.3 Å", "on_the_relaxed_bare_face": "each element's outermost atom lies at a depth of 0.0 Å for O and 0.2 Å for Be", "hse06_gap_eV": 9.59, "r2scan_rvv10_gap_without_spin_orbit_coupling_eV": 8.51, "spin_orbit_coupling_included": false, "bare_ionisation_energy_eV": 8.47, "bare_electron_affinity_eV": -1.13}, "film": {"formula": "NiAl", "space_group": "Pm-3m", "lattice_lengths_A": [2.857, 2.857, 2.857], "face": "(110)", "cells_in_the_ending": 1, "outer_planes_before_relaxing": "NiAl, NiAl at 2.0 Å", "on_the_relaxed_bare_face": "each element's outermost atom lies at a depth of 0.0 Å for Al and 0.2 Å for Ni", "note": "The lattice lengths are the unstrained crystal's, and the bare levels the strained film's.", "bare_work_function_eV": 4.92}, "fit": "6 cells of NiAl(110) on 6 of BeO(10-10), with [1-10] along [1-210], in 70.4 Å² and 240 atoms; the film is strained by +1.9% and −0.2% in the plane and −0.6% along its normal", "values": {"electron_barrier_eV": 5.08, "hole_barrier_eV": 4.52, "work_of_separation_J_per_m2": 0.59, "shortest_distance_across_A": 2.16, "interface_dipole_eV": 0.97}, "standard_errors": {}, "definitions": {"electron_barrier_eV": "The substrate's conduction edge less the Fermi level.", "hole_barrier_eV": "The Fermi level less the substrate's valence edge.", "work_of_separation_J_per_m2": "The energy to part the interface into two relaxed slabs, with the film still strained.", "shortest_distance_across_A": "The shortest distance between an atom of the substrate and one of the film.", "interface_dipole_eV": "How far joining raises the film's levels against the substrate's, from where a common vacuum level puts them."}, "search": ["the learned potential PET-MAD, with D3's dispersion, relaxed 32 placings, and has a work of separation of 0.96 J/m² for this one", "BeO ends, before relaxing and in one cell of its face, in BeO, BeO at 0.8 Å, BeO at 2.3 Å", "NiAl ends, before relaxing and in one cell of its face, in NiAl, NiAl at 2.0 Å"], "other_endings": [], "bonding": "shortest distance across 2.16 Å (Al–O, the film's atom first); contacts within 1.17 times their covalent radii and 0.7 Å of both atoms' shortest: Al–O 2.8 per nm² at 2.16 Å, Ni–Be 2.8 per nm² at 2.39–2.54 Å, Al–Be 2.8 per nm² at 2.53 Å", "structure": {"cell_A": [[8.066, 0.0, 0.0], [0.0, 8.732, 0.0], [0.0, 0.0, 40.32]], "symbols": "Be O Be O Be O Be O Be O Be O Be O Be O Be O Be O Be O Be O Be O Be O Be O Be O Be O Be O Be O Be O Be O Be O Be O Be O Be O Be O Be O Be O Be O Be O Be O Be O Be O Be O Be O Be O Be O Be O Be O Be O Be O Be O Be O Be O Be O Be O Be O Be O Be O Be O Be O Be O Be O Be O Be O Be O Be O Be O Be O Be O Be O Be O Be O Be O Be O Be O Be O Be O Be O Be O Be O Be O Be O Be O Be O Be O Be O Be O Be O Be O Be O Be O Be O Be O Ni Al Ni Al Ni Al Ni Al Ni Al Ni Al Ni Al Ni Al Ni Al Ni Al Ni Al Ni Al Ni Al Ni Al Ni Al Ni Al Ni Al Ni Al Ni Al Ni Al Ni Al Ni Al Ni Al Ni Al Ni Al Ni Al Ni Al Ni Al Ni Al Ni Al Ni Al Ni Al Ni Al Ni Al Ni Al Ni Al", "substrate_atoms": 168, "positions_from_the_learned_potential_A": [[2.69, 4.23, 6.96], [2.69, 2.74, 6.74], [1.34, 2.2, 7.38], [1.34, 0.54, 7.44], [1.34, 4.35, 9.06], [1.34, 2.72, 9.03], [2.69, 2.19, 9.79], [2.69, 0.54, 9.79], [2.69, 4.37, 11.35], [2.69, 2.72, 11.35], [1.34, 2.18, 12.12], [1.34, 0.53, 12.12], [1.34, 4.37, 13.67], [1.34, 2.72, 13.67], [2.69, 2.18, 14.45], [2.69, 0.53, 14.45], [2.69, 4.37, 16.0], [2.69, 2.72, 16.0], [1.34, 2.18, 16.78], [1.34, 0.53, 16.78], [1.34, 4.37, 18.31], [1.34, 2.72, 18.33], [8.06, 2.17, 19.06], [0.01, 0.54, 19.11], [2.69, 4.35, 20.65], [2.69, 2.74, 20.61], [1.37, 2.22, 21.31], [1.3, 0.64, 21.48], [2.69, 8.59, 6.96], [2.69, 7.11, 6.74], [1.34, 6.56, 7.38], [1.34, 4.9, 7.44], [1.34, 8.72, 9.06], [1.34, 7.09, 9.03], [2.69, 6.56, 9.79], [2.69, 4.9, 9.79], [2.69, 8.73, 11.35], [2.69, 7.08, 11.35], [1.34, 6.55, 12.12], [1.34, 4.9, 12.12], [1.34, 8.73, 13.67], [1.34, 7.08, 13.67], [2.69, 6.55, 14.45], [2.69, 4.9, 14.45], [2.69, 8.73, 16.0], [2.69, 7.08, 16.0], [1.34, 6.55, 16.78], [1.34, 4.9, 16.78], [1.35, 0.0, 18.32], [1.35, 7.09, 18.34], [0.0, 6.54, 19.07], [8.07, 4.91, 19.09], [2.69, 0.04, 20.74], [2.69, 7.09, 20.68], [1.38, 6.45, 21.33], [1.31, 4.85, 21.42], [5.38, 4.23, 6.96], [5.38, 2.74, 6.74], [4.03, 2.2, 7.38], [4.03, 0.54, 7.44], [4.03, 4.35, 9.06], [4.03, 2.72, 9.03], [5.38, 2.19, 9.79], [5.38, 0.54, 9.79], [5.38, 4.37, 11.35], [5.38, 2.72, 11.35], [4.03, 2.18, 12.12], [4.03, 0.53, 12.12], [4.03, 4.37, 13.67], [4.03, 2.72, 13.67], [5.38, 2.18, 14.45], [5.38, 0.53, 14.45], [5.38, 4.37, 16.0], [5.38, 2.72, 16.0], [4.03, 2.18, 16.78], [4.03, 0.53, 16.78], [4.03, 4.37, 18.31], [4.03, 2.72, 18.33], [2.69, 2.17, 19.04], [2.69, 0.53, 19.15], [5.42, 4.38, 20.62], [5.39, 2.74, 20.65], [4.01, 2.22, 21.31], [4.08, 0.64, 21.48], [5.38, 8.59, 6.96], [5.38, 7.11, 6.74], [4.03, 6.56, 7.38], [4.03, 4.9, 7.44], [4.03, 8.72, 9.06], [4.03, 7.09, 9.03], [5.38, 6.56, 9.79], [5.38, 4.9, 9.79], [5.38, 8.73, 11.35], [5.38, 7.08, 11.35], [4.03, 6.55, 12.12], [4.03, 4.9, 12.12], [4.03, 8.73, 13.67], [4.03, 7.08, 13.67], [5.38, 6.55, 14.45], [5.38, 4.9, 14.45], [5.38, 8.73, 16.0], [5.38, 7.08, 16.0], [4.03, 6.55, 16.78], [4.03, 4.9, 16.78], [4.03, 0.0, 18.32], [4.03, 7.09, 18.34], [2.69, 6.55, 19.06], [2.69, 4.91, 19.11], [5.38, 0.01, 20.67], [5.34, 7.1, 20.69], [4.0, 6.45, 21.32], [4.07, 4.85, 21.42], [8.06, 4.23, 6.96], [8.06, 2.74, 6.74], [6.72, 2.2, 7.38], [6.72, 0.54, 7.44], [6.72, 4.35, 9.06], [6.72, 2.72, 9.03], [8.07, 2.19, 9.79], [8.07, 0.54, 9.79], [8.07, 4.37, 11.35], [8.07, 2.72, 11.35], [6.72, 2.18, 12.12], [6.72, 0.53, 12.12], [6.72, 4.37, 13.67], [6.72, 2.72, 13.67], [8.07, 2.18, 14.45], [8.07, 0.53, 14.45], [8.07, 4.37, 16.0], [8.07, 2.72, 16.0], [6.72, 2.18, 16.78], [6.72, 0.53, 16.78], [6.72, 4.37, 18.3], [6.72, 2.72, 18.33], [5.38, 2.17, 19.06], [5.37, 0.54, 19.11], [8.02, 4.38, 20.62], [8.05, 2.74, 20.64], [6.72, 2.11, 21.35], [6.72, 0.51, 21.39], [8.06, 8.59, 6.96], [8.06, 7.11, 6.74], [6.72, 6.56, 7.38], [6.72, 4.9, 7.44], [6.72, 8.72, 9.06], [6.72, 7.09, 9.03], [8.07, 6.56, 9.79], [8.07, 4.9, 9.79], [8.07, 8.73, 11.35], [8.07, 7.08, 11.35], [6.72, 6.55, 12.12], [6.72, 4.9, 12.12], [6.72, 8.73, 13.67], [6.72, 7.08, 13.67], [8.07, 6.55, 14.45], [8.07, 4.9, 14.45], [8.07, 8.73, 16.0], [8.07, 7.08, 16.0], [6.72, 6.55, 16.78], [6.72, 4.9, 16.78], [6.72, 0.0, 18.32], [6.72, 7.09, 18.36], [5.37, 6.54, 19.07], [5.38, 4.91, 19.09], [8.06, 0.01, 20.67], [0.04, 7.1, 20.69], [6.72, 6.54, 21.34], [6.72, 4.98, 21.37], [0.67, 2.57, 33.44], [6.72, 4.02, 33.58], [6.72, 2.57, 31.48], [0.67, 4.02, 31.54], [0.67, 2.57, 29.53], [6.72, 4.02, 29.52], [6.72, 2.57, 27.51], [0.67, 4.01, 27.54], [0.68, 2.57, 25.53], [6.72, 4.03, 25.51], [6.72, 2.57, 23.68], [0.78, 4.05, 23.35], [4.7, 2.57, 33.44], [2.69, 4.02, 33.58], [2.69, 2.57, 31.48], [4.71, 4.02, 31.54], [4.7, 2.57, 29.53], [2.69, 4.02, 29.52], [2.69, 2.57, 27.52], [4.71, 4.01, 27.54], [4.7, 2.57, 25.53], [2.69, 4.04, 25.53], [2.69, 2.59, 23.64], [4.6, 4.05, 23.34], [0.67, 5.48, 33.44], [6.72, 6.93, 33.58], [6.72, 5.48, 31.48], [0.67, 6.93, 31.54], [0.67, 5.48, 29.53], [6.72, 6.93, 29.52], [6.72, 5.48, 27.52], [0.66, 6.93, 27.52], [0.66, 5.4, 25.53], [6.72, 6.93, 25.51], [6.72, 5.42, 23.51], [0.61, 6.95, 23.72], [4.7, 5.48, 33.44], [2.69, 6.93, 33.58], [2.69, 5.48, 31.48], [4.71, 6.93, 31.54], [4.7, 5.48, 29.53], [2.69, 6.93, 29.52], [2.69, 5.47, 27.55], [4.72, 6.93, 27.52], [4.73, 5.39, 25.53], [2.69, 6.92, 25.64], [2.69, 5.66, 23.7], [4.77, 6.95, 23.73], [0.67, 8.39, 33.44], [6.72, 1.11, 33.58], [6.72, 8.39, 31.48], [0.67, 1.11, 31.54], [0.67, 8.39, 29.53], [6.72, 1.11, 29.52], [6.72, 8.39, 27.51], [0.67, 1.13, 27.54], [0.66, 8.47, 25.55], [6.72, 1.11, 25.52], [6.72, 8.44, 23.53], [0.78, 1.06, 23.4], [4.7, 8.39, 33.44], [2.69, 1.11, 33.58], [2.69, 8.39, 31.48], [4.71, 1.11, 31.54], [4.7, 8.39, 29.53], [2.69, 1.11, 29.52], [2.69, 8.4, 27.55], [4.71, 1.13, 27.54], [4.72, 8.47, 25.55], [2.69, 1.11, 25.53], [2.69, 8.22, 23.74], [4.61, 1.07, 23.4]], "relaxed_positions_A": [[2.69, 4.23, 6.96], [2.69, 2.74, 6.74], [1.34, 2.2, 7.38], [1.34, 0.54, 7.44], [1.34, 4.35, 9.06], [1.34, 2.72, 9.03], [2.69, 2.19, 9.79], [2.69, 0.54, 9.79], [2.69, 4.37, 11.35], [2.69, 2.72, 11.35], [1.34, 2.18, 12.12], [1.34, 0.53, 12.12], [1.34, 4.37, 13.67], [1.34, 2.72, 13.67], [2.69, 2.18, 14.45], [2.69, 0.53, 14.45], [2.69, 4.37, 16.0], [2.69, 2.72, 16.0], [1.34, 2.18, 16.78], [1.34, 0.53, 16.78], [1.35, 4.37, 18.34], [1.34, 2.71, 18.32], [8.06, 2.17, 19.09], [0.01, 0.53, 19.1], [2.69, 4.35, 20.7], [2.69, 2.73, 20.6], [1.36, 2.19, 21.3], [1.3, 0.62, 21.47], [2.69, 8.59, 6.96], [2.69, 7.11, 6.74], [1.34, 6.56, 7.38], [1.34, 4.9, 7.44], [1.34, 8.72, 9.06], [1.34, 7.09, 9.03], [2.69, 6.56, 9.79], [2.69, 4.9, 9.79], [2.69, 8.73, 11.35], [2.69, 7.08, 11.35], [1.34, 6.55, 12.12], [1.34, 4.9, 12.12], [1.34, 8.73, 13.67], [1.34, 7.08, 13.67], [2.69, 6.55, 14.45], [2.69, 4.9, 14.45], [2.69, 8.73, 16.0], [2.69, 7.08, 16.0], [1.34, 6.55, 16.78], [1.34, 4.9, 16.78], [1.35, 0.0, 18.35], [1.35, 7.08, 18.33], [0.01, 6.54, 19.1], [8.07, 4.9, 19.08], [2.69, 0.03, 20.79], [2.69, 7.07, 20.68], [1.37, 6.44, 21.36], [1.31, 4.84, 21.43], [5.38, 4.23, 6.96], [5.38, 2.74, 6.74], [4.03, 2.2, 7.38], [4.03, 0.54, 7.44], [4.03, 4.35, 9.06], [4.03, 2.72, 9.03], [5.38, 2.19, 9.79], [5.38, 0.54, 9.79], [5.38, 4.37, 11.35], [5.38, 2.72, 11.35], [4.03, 2.18, 12.12], [4.03, 0.53, 12.12], [4.03, 4.37, 13.67], [4.03, 2.72, 13.67], [5.38, 2.18, 14.45], [5.38, 0.53, 14.45], [5.38, 4.37, 16.0], [5.38, 2.72, 16.0], [4.03, 2.18, 16.78], [4.03, 0.53, 16.78], [4.03, 4.37, 18.34], [4.03, 2.71, 18.32], [2.69, 2.17, 19.06], [2.69, 0.53, 19.14], [5.41, 4.37, 20.65], [5.39, 2.73, 20.64], [4.01, 2.19, 21.3], [4.07, 0.62, 21.47], [5.38, 8.59, 6.96], [5.38, 7.11, 6.74], [4.03, 6.56, 7.38], [4.03, 4.9, 7.44], [4.03, 8.72, 9.06], [4.03, 7.09, 9.03], [5.38, 6.56, 9.79], [5.38, 4.9, 9.79], [5.38, 8.73, 11.35], [5.38, 7.08, 11.35], [4.03, 6.55, 12.12], [4.03, 4.9, 12.12], [4.03, 8.73, 13.67], [4.03, 7.08, 13.67], [5.38, 6.55, 14.45], [5.38, 4.9, 14.45], [5.38, 8.73, 16.0], [5.38, 7.08, 16.0], [4.03, 6.55, 16.78], [4.03, 4.9, 16.78], [4.03, 0.0, 18.35], [4.03, 7.08, 18.33], [2.69, 6.55, 19.09], [2.69, 4.91, 19.12], [5.38, 0.01, 20.7], [5.34, 7.09, 20.69], [4.01, 6.44, 21.36], [4.07, 4.84, 21.43], [8.06, 4.23, 6.96], [8.06, 2.74, 6.74], [6.72, 2.2, 7.38], [6.72, 0.54, 7.44], [6.72, 4.35, 9.06], [6.72, 2.72, 9.03], [8.07, 2.19, 9.79], [8.07, 0.54, 9.79], [8.07, 4.37, 11.35], [8.07, 2.72, 11.35], [6.72, 2.18, 12.12], [6.72, 0.53, 12.12], [6.72, 4.37, 13.67], [6.72, 2.72, 13.67], [8.07, 2.18, 14.45], [8.07, 0.53, 14.45], [8.07, 4.37, 16.0], [8.07, 2.72, 16.0], [6.72, 2.18, 16.78], [6.72, 0.53, 16.78], [6.72, 4.37, 18.33], [6.72, 2.72, 18.32], [5.38, 2.17, 19.09], [5.37, 0.53, 19.1], [8.03, 4.37, 20.65], [8.05, 2.73, 20.64], [6.72, 2.11, 21.42], [6.72, 0.52, 21.35], [8.06, 8.59, 6.96], [8.06, 7.11, 6.74], [6.72, 6.56, 7.38], [6.72, 4.9, 7.44], [6.72, 8.72, 9.06], [6.72, 7.09, 9.03], [8.07, 6.56, 9.79], [8.07, 4.9, 9.79], [8.07, 8.73, 11.35], [8.07, 7.08, 11.35], [6.72, 6.55, 12.12], [6.72, 4.9, 12.12], [6.72, 8.73, 13.67], [6.72, 7.08, 13.67], [8.07, 6.55, 14.45], [8.07, 4.9, 14.45], [8.07, 8.73, 16.0], [8.07, 7.08, 16.0], [6.72, 6.55, 16.78], [6.72, 4.9, 16.78], [6.72, 0.0, 18.34], [6.72, 7.08, 18.34], [5.37, 6.54, 19.1], [5.37, 4.9, 19.08], [8.06, 0.01, 20.7], [0.04, 7.09, 20.69], [6.72, 6.52, 21.36], [6.72, 4.97, 21.33], [0.67, 2.6, 33.59], [6.72, 4.06, 33.73], [6.72, 2.6, 31.63], [0.67, 4.06, 31.68], [0.67, 2.6, 29.68], [6.72, 4.06, 29.67], [6.72, 2.61, 27.64], [0.67, 4.06, 27.66], [0.68, 2.61, 25.67], [6.72, 4.06, 25.63], [6.72, 2.6, 23.76], [0.79, 4.08, 23.42], [4.71, 2.6, 33.59], [2.69, 4.06, 33.73], [2.69, 2.6, 31.63], [4.71, 4.06, 31.68], [4.71, 2.6, 29.68], [2.69, 4.06, 29.67], [2.69, 2.61, 27.64], [4.71, 4.06, 27.66], [4.7, 2.61, 25.67], [2.69, 4.08, 25.63], [2.69, 2.6, 23.77], [4.59, 4.08, 23.42], [0.67, 5.51, 33.59], [6.72, 6.97, 33.73], [6.72, 5.51, 31.63], [0.67, 6.97, 31.68], [0.67, 5.51, 29.68], [6.72, 6.97, 29.67], [6.72, 5.5, 27.64], [0.66, 6.96, 27.65], [0.66, 5.44, 25.64], [6.72, 6.96, 25.64], [6.72, 5.44, 23.66], [0.6, 6.98, 23.8], [4.71, 5.51, 33.59], [2.69, 6.97, 33.73], [2.69, 5.51, 31.63], [4.71, 6.97, 31.68], [4.71, 5.51, 29.68], [2.69, 6.97, 29.67], [2.69, 5.49, 27.68], [4.71, 6.96, 27.65], [4.72, 5.44, 25.64], [2.69, 6.96, 25.78], [2.69, 5.72, 23.81], [4.77, 6.98, 23.8], [0.67, 8.42, 33.59], [6.72, 1.15, 33.73], [6.72, 8.42, 31.63], [0.67, 1.15, 31.68], [0.67, 8.42, 29.68], [6.72, 1.15, 29.67], [6.72, 8.43, 27.64], [0.67, 1.15, 27.67], [0.66, 8.48, 25.67], [6.72, 1.15, 25.64], [6.72, 8.49, 23.69], [0.76, 1.11, 23.5], [4.71, 8.42, 33.59], [2.69, 1.15, 33.73], [2.69, 8.42, 31.63], [4.71, 1.15, 31.68], [4.71, 8.42, 29.68], [2.69, 1.15, 29.67], [2.69, 8.44, 27.68], [4.71, 1.15, 27.67], [4.72, 8.48, 25.67], [2.69, 1.14, 25.66], [2.69, 8.27, 23.87], [4.62, 1.11, 23.5]], "largest_force_eV_per_A": 0.067}, "run_times": ["structure search with the learned potential PET-MAD and D3 (240 atoms): 629 s on 16 vCPUs (AMD EPYC).", "r²SCAN+rVV10 potentials and edges of a bulk crystal in our DFT code (4 atoms): 3 s on 16 vCPUs (AMD EPYC).", "HSE06 band edges of a bulk crystal in our DFT code (4 atoms): 4 s on 16 vCPUs (AMD EPYC).", "r²SCAN+rVV10 relaxation of a slab in our DFT code, 3 runs (72 to 240 atoms): 59 to 565 s each on 16 vCPUs (AMD EPYC, Intel Xeon).", "r²SCAN+rVV10 single point of a slab in our DFT code, 3 runs (72 to 240 atoms): 67 to 365 s each on 16 vCPUs (AMD EPYC, Intel Xeon)."]}